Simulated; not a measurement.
{"material": "P4₂/mnm MnO₂(110) on Pca2₁ PtGeSe(010)", "family": "junctions of semiconductors and insulators", "design": {"substrate": "PtGeSe", "film": "MnO2", "fit": 1}, "method": "One abrupt interface between two stoichiometric slabs in vacuum, at 0 K, with the film strained to the substrate. Indices are on the axes of each space group's standard setting. Each crystal was relaxed beforehand in r²SCAN+rVV10 in VASP. The learned potential PET-MAD ranked its faces and endings, and with D3 chose the arrangement, and but for magnetic metals and some other magnets set the film's thinning and inner displacements and each slab's far face, which DFT holds as they are. r²SCAN+rVV10 in our DFT code (PAW, 480 eV, dipole correction) relaxed up to 6 Å on each side of the interface, and the same atoms of each slab alone, for up to three pairs of endings. The values are those of the pair with the highest work of separation less the cost of its two cuts, which is the potential's less what the bare slabs gain in DFT. Band edges are those of the unstrained bulk crystals in HSE06, plus any spin–orbit shift from r²SCAN in VASP, lined up by the atoms' potentials in each slab's middle, and followed to the interface along any field there.", "check_against_measurements": {"summary": "The valence offsets were compared with published measurements on 103 pairs, whatever face was measured, and the conduction offsets on 40, many of them derived from measured gaps. They were 0.91 and 0.93 eV off (root mean square). Half of the valence offsets were within 0.38 eV, but 19 missed by over 1 eV, and the worst by 3.9 eV. Sorted afterwards, those with a face that is said to be made neutral by a partly filled plane, or with a warning of a field, did no better than predicting no change, and those with a gap of over 6 eV were about 1.2 eV off. The work and the dipole are unchecked. About a fifth of the library was added after this comparison: most of its magnets, ordered alloys and semimetals, every crystal of over 24 atoms, and those with Pr, Nd or a noble gas.", "properties": {"valence offset": {"bar": "missed, with a mean error in a change of 0.92 eV, against a bar of 0.35 and 1.76 for predicting no change", "least_change_taken_as_resolved": "0.95 eV"}, "conduction offset": {"bar": "missed, with a mean error in a change of 0.70 eV, against a bar of 0.35 and 1.42 for predicting no change", "least_change_taken_as_resolved": "0.95 eV"}}}, "warnings": ["HSE06 can miss a magnet's gap by over 1 eV. It makes those of iron(III)'s and chromium(III)'s oxides too wide, and those of manganese(II)'s compounds too narrow.", "Nothing tests how far the two crystals would react in time, or whether this interface could be grown. Other faces, endings or oxygen contents can give very different values."], "substrate": {"formula": "PtGeSe", "space_group": "Pca2_1", "lattice_lengths_A": [6.037, 6.093, 6.01], "face": "(010)", "cells_in_the_ending": 1, "outer_planes_before_relaxing": "Se₂, Pt₂ at 0.8 Å, Ge₂ at 1.5 Å, Ge₂ at 3.0 Å", "on_the_relaxed_bare_face": "each element's outermost atom lies at a depth of 0.0 Å for Se, 0.9 Å for Pt and 1.4 Å for Ge", "hse06_gap_eV": 0.9, "r2scan_rvv10_gap_without_spin_orbit_coupling_eV": 0.67, "spin_orbit_coupling_included": true, "bare_ionisation_energy_eV": 5.89, "bare_electron_affinity_eV": 4.99}, "film": {"formula": "MnO2", "space_group": "P4_2/mnm", "lattice_lengths_A": [4.381, 4.381, 2.862], "face": "(110)", "cells_in_the_ending": 1, "outer_planes_before_relaxing": "O, Mn₂O₂ at 1.2 Å, O at 2.4 Å", "on_the_relaxed_bare_face": "each element's outermost atom lies at a depth of 0.0 Å for O and 1.1 Å for Mn", "space_group_note": "The group is that without the spins. The cell was relaxed in a magnetic order of lower symmetry.", "note": "The lattice lengths are the unstrained crystal's, and the bare levels the strained film's.", "hse06_gap_eV": 1.77, "r2scan_rvv10_gap_without_spin_orbit_coupling_eV": 0.38, "spin_orbit_coupling_included": false, "bare_ionisation_energy_eV": 8.54, "bare_electron_affinity_eV": 6.77}, "fit": "2 cells of MnO₂(110) on 1 of PtGeSe(010), with [001] along [001], in 36.3 Å² and 132 atoms; the film is strained by +5.0% and −2.5% in the plane and −1.3% along its normal", "values": {"valence_offset_eV": -1.23, "conduction_offset_eV": -0.35, "work_of_separation_J_per_m2": 1.38, "shortest_distance_across_A": 2.4, "interface_dipole_eV": 1.42, "alignment": "staggered (type II), with the lower conduction edge in MnO₂ and the higher valence edge in PtGeSe"}, "standard_errors": {}, "definitions": {"valence_offset_eV": "The film's valence edge less the substrate's.", "conduction_offset_eV": "The film's conduction edge less the substrate's.", "work_of_separation_J_per_m2": "The energy to part the interface into two relaxed slabs, with the film still strained.", "shortest_distance_across_A": "The shortest distance between an atom of the substrate and one of the film.", "interface_dipole_eV": "How far joining raises the film's levels against the substrate's, from where a common vacuum level puts them."}, "search": ["the learned potential PET-MAD, with D3's dispersion, relaxed 32 placings, and has a work of separation of 0.96 J/m² for this one", "PtGeSe ends, before relaxing and in one cell of its face, in Se₂, Pt₂ at 0.8 Å, Ge₂ at 1.5 Å, Ge₂ at 3.0 Å", "MnO₂ ends, before relaxing and in one cell of its face, in O, Mn₂O₂ at 1.2 Å, O at 2.4 Å", "the potential has no spin, and was given Ge in place of Mn"], "other_endings": [], "bonding": "shortest distance across 2.40 Å (O–Pt, the film's atom first); contacts within 1.17 times their covalent radii and 0.7 Å of both atoms' shortest: Mn–Se 5.5 per nm² at 2.62 Å", "magnetism": ["bulk MnO₂ is antiferromagnetic, with 2.7 µB on Mn, which came lowest from 7 collinear starts in VASP's r²SCAN before it was relaxed, by 5 meV for each magnetic atom; longer and non-collinear orders weren't tried, and the real crystal's may differ", "in our DFT code's spheres, which differ from VASP's, its magnetic atoms nearest the interface have 2.4 to 2.5 µB on Mn, against 2.4 to 2.5 µB on Mn at the bare face; inside the slab they have 2.4 µB on Mn", "MnO₂'s cells are counted as magnetic ones, and its slab's moments needn't cancel", "with spins started as in the bulk, the joined cell has −0.1 µB, and its parts −0.1"], "moments_of_the_structures_atoms_bohr_magnetons": [-0.0, -0.0, 0.0, 0.0, 0.0, 0.0, 0.0, 0.0, 0.0, 0.0, 0.0, 0.0, 0.0, 0.0, 0.0, 0.0, 0.0, 0.0, 0.0, 0.0, 0.0, 0.0, 0.0, 0.0, 0.0, 0.0, 0.0, 0.0, 0.0, 0.0, 0.0, 0.0, 0.0, 0.0, 0.0, 0.0, 0.0, 0.0, 0.01, 0.01, 0.0, 0.0, 0.0, 0.0, 0.01, 0.01, 0.06, 0.06, 0.13, 2.38, -2.44, 0.0, 0.0, -0.02, -0.01, 2.33, -2.41, 0.03, 0.03, 0.02, 0.02, 2.41, -2.41, -0.01, -0.01, 0.01, 0.01, 2.41, -2.41, -0.0, -0.0, 0.0, 0.0, 2.41, -2.41, -0.01, -0.01, 0.01, 0.02, 2.4, -2.43, -0.01, -0.01, -0.01, 0.02, 2.45, -2.5, -0.03, -0.03, 0.02, 0.13, 2.38, -2.44, 0.0, 0.0, -0.02, -0.01, 2.33, -2.41, 0.03, 0.03, 0.02, 0.02, 2.41, -2.41, -0.01, -0.01, 0.01, 0.01, 2.41, -2.41, -0.0, -0.0, 0.0, 0.0, 2.41, -2.41, -0.01, -0.01, 0.01, 0.02, 2.4, -2.43, -0.01, -0.01, -0.01, 0.02, 2.45, -2.5, -0.03, -0.03, 0.02], "structure": {"cell_A": [[6.01, 0.0, 0.0], [0.0, 6.037, 0.0], [0.0, 0.0, 60.48]], "symbols": "Se Se Pt Pt Ge Ge Ge Ge Pt Pt Se Se Se Se Pt Pt Ge Ge Ge Ge Pt Pt Se Se Se Se Pt Pt Ge Ge Ge Ge Pt Pt Se Se Se Se Pt Pt Ge Ge Ge Ge Pt Pt Se Se O Mn Mn O O O O Mn Mn O O O O Mn Mn O O O O Mn Mn O O O O Mn Mn O O O O Mn Mn O O O O Mn Mn O O O O Mn Mn O O O O Mn Mn O O O O Mn Mn O O O O Mn Mn O O O O Mn Mn O O O O Mn Mn O O O O Mn Mn O O O", "substrate_atoms": 48, "positions_from_the_learned_potential_A": [[3.71, 5.34, 7.82], [0.71, 3.72, 7.82], [5.99, 6.03, 8.7], [2.98, 3.03, 8.7], [2.28, 0.7, 9.23], [5.29, 2.32, 9.23], [5.25, 5.31, 10.88], [2.25, 3.74, 10.88], [3.0, 6.0, 11.53], [6.0, 3.06, 11.53], [0.68, 0.71, 12.28], [3.69, 2.31, 12.28], [3.7, 5.33, 13.95], [0.69, 3.72, 13.95], [0.02, 0.05, 14.7], [3.03, 2.97, 14.7], [2.3, 0.72, 15.41], [5.3, 2.3, 15.41], [5.3, 5.32, 16.93], [2.3, 3.73, 16.93], [3.03, 5.98, 17.63], [0.02, 3.07, 17.63], [0.69, 0.7, 18.38], [3.7, 2.32, 18.38], [3.7, 5.33, 20.05], [0.69, 3.72, 20.05], [0.02, 0.05, 20.8], [3.03, 2.97, 20.8], [2.3, 0.72, 21.5], [5.3, 2.3, 21.5], [5.3, 5.32, 23.02], [2.3, 3.73, 23.02], [3.03, 5.98, 23.72], [0.02, 3.07, 23.72], [0.69, 0.7, 24.48], [3.7, 2.32, 24.48], [3.69, 5.32, 26.14], [0.69, 3.73, 26.15], [0.01, 0.06, 26.89], [3.01, 2.96, 26.89], [2.29, 0.7, 27.57], [5.29, 2.31, 27.58], [5.26, 5.37, 29.14], [2.25, 3.69, 29.14], [2.98, 5.93, 29.75], [5.98, 3.13, 29.75], [0.66, 0.86, 30.5], [3.67, 2.16, 30.5], [0.48, 4.53, 52.66], [4.98, 4.53, 51.63], [0.48, 1.51, 51.28], [4.99, 0.39, 51.58], [4.98, 2.64, 51.59], [0.48, 4.53, 50.23], [0.48, 1.51, 49.51], [4.99, 1.51, 48.27], [0.48, 4.53, 48.39], [4.99, 3.34, 48.33], [4.99, 5.72, 48.34], [0.48, 1.51, 47.13], [0.48, 4.53, 46.47], [4.99, 4.53, 45.28], [0.48, 1.51, 45.28], [4.99, 0.34, 45.27], [4.99, 2.69, 45.28], [0.48, 4.53, 44.08], [0.48, 1.51, 43.42], [4.99, 1.51, 42.22], [0.48, 4.53, 42.22], [4.99, 3.36, 42.22], [4.99, 5.7, 42.22], [0.48, 1.51, 41.02], [0.48, 4.53, 40.36], [4.99, 4.53, 39.16], [0.48, 1.51, 39.16], [4.99, 0.34, 39.16], [4.99, 2.69, 39.16], [0.48, 4.53, 37.96], [0.48, 1.51, 37.3], [4.99, 1.51, 36.14], [0.48, 4.54, 36.09], [4.99, 3.35, 36.09], [4.98, 5.71, 36.09], [0.48, 1.5, 34.92], [0.48, 4.56, 34.22], [4.97, 4.54, 32.96], [0.48, 1.47, 33.09], [4.96, 0.35, 32.99], [5.01, 2.68, 33.04], [0.44, 4.44, 31.79], [3.48, 4.53, 52.66], [1.98, 4.53, 51.63], [3.48, 1.51, 51.28], [1.98, 0.39, 51.58], [1.98, 2.64, 51.59], [3.48, 4.53, 50.23], [3.48, 1.51, 49.51], [1.98, 1.51, 48.27], [3.48, 4.53, 48.39], [1.98, 3.34, 48.33], [1.98, 5.72, 48.34], [3.48, 1.51, 47.13], [3.48, 4.53, 46.47], [1.98, 4.53, 45.28], [3.48, 1.51, 45.28], [1.98, 0.34, 45.27], [1.98, 2.69, 45.28], [3.48, 4.53, 44.08], [3.48, 1.51, 43.42], [1.98, 1.51, 42.22], [3.48, 4.53, 42.22], [1.98, 3.36, 42.22], [1.98, 5.7, 42.22], [3.48, 1.51, 41.02], [3.48, 4.53, 40.36], [1.98, 4.53, 39.16], [3.48, 1.51, 39.16], [1.98, 0.34, 39.16], [1.98, 2.69, 39.16], [3.48, 4.53, 37.96], [3.48, 1.51, 37.3], [1.98, 1.51, 36.14], [3.48, 4.53, 36.09], [1.98, 3.35, 36.09], [1.99, 5.71, 36.09], [3.48, 1.53, 34.92], [3.48, 4.5, 34.21], [1.96, 4.53, 32.96], [3.48, 1.55, 33.1], [2.01, 0.35, 33.04], [1.95, 2.67, 32.99], [3.44, 4.62, 31.79]], "relaxed_positions_A": [[3.71, 5.34, 7.82], [0.71, 3.72, 7.82], [5.99, 6.03, 8.7], [2.98, 3.03, 8.7], [2.28, 0.7, 9.23], [5.29, 2.32, 9.23], [5.25, 5.31, 10.88], [2.25, 3.74, 10.88], [3.0, 6.0, 11.53], [6.0, 3.06, 11.53], [0.68, 0.71, 12.28], [3.69, 2.31, 12.28], [3.7, 5.33, 13.95], [0.69, 3.72, 13.95], [0.02, 0.05, 14.7], [3.03, 2.97, 14.7], [2.3, 0.72, 15.41], [5.3, 2.3, 15.41], [5.3, 5.32, 16.93], [2.3, 3.73, 16.93], [3.03, 5.98, 17.63], [0.02, 3.07, 17.63], [0.69, 0.7, 18.38], [3.7, 2.32, 18.38], [3.7, 5.33, 20.05], [0.69, 3.72, 20.05], [0.02, 0.05, 20.8], [3.03, 2.97, 20.8], [2.3, 0.72, 21.5], [5.3, 2.3, 21.5], [5.3, 5.32, 23.02], [2.3, 3.73, 23.02], [3.03, 5.98, 23.72], [0.02, 3.07, 23.72], [0.69, 0.7, 24.48], [3.7, 2.32, 24.48], [3.69, 5.33, 26.16], [0.68, 3.73, 26.16], [0.0, 0.07, 26.91], [3.01, 2.95, 26.91], [2.28, 0.71, 27.61], [5.29, 2.31, 27.61], [5.27, 5.37, 29.15], [2.26, 3.69, 29.15], [2.98, 5.92, 29.8], [5.99, 3.14, 29.8], [0.69, 0.86, 30.52], [3.69, 2.16, 30.52], [0.47, 4.53, 52.62], [4.98, 4.53, 51.59], [0.47, 1.51, 51.24], [4.98, 0.38, 51.54], [4.98, 2.64, 51.55], [0.47, 4.53, 50.2], [0.47, 1.51, 49.47], [4.98, 1.51, 48.24], [0.47, 4.53, 48.35], [4.98, 3.34, 48.29], [4.98, 5.72, 48.3], [0.47, 1.51, 47.1], [0.47, 4.53, 46.44], [4.98, 4.53, 45.24], [0.47, 1.51, 45.24], [4.98, 0.34, 45.24], [4.98, 2.69, 45.24], [0.47, 4.53, 44.04], [0.47, 1.51, 43.38], [4.98, 1.51, 42.18], [0.47, 4.53, 42.18], [4.98, 3.36, 42.18], [4.98, 5.7, 42.18], [0.47, 1.51, 40.98], [0.47, 4.53, 40.32], [4.98, 4.53, 39.12], [0.47, 1.51, 39.12], [4.98, 0.34, 39.12], [4.98, 2.69, 39.12], [0.47, 4.53, 37.92], [0.47, 1.51, 37.26], [4.98, 1.51, 36.1], [0.47, 4.54, 36.05], [4.98, 3.37, 36.06], [4.98, 5.7, 36.06], [0.48, 1.51, 34.91], [0.46, 4.55, 34.17], [4.97, 4.54, 32.97], [0.49, 1.47, 33.06], [4.97, 0.36, 32.95], [5.01, 2.67, 33.01], [0.44, 4.42, 31.77], [3.47, 4.53, 52.62], [1.97, 4.53, 51.59], [3.48, 1.51, 51.24], [1.98, 0.38, 51.54], [1.97, 2.64, 51.55], [3.48, 4.53, 50.2], [3.48, 1.51, 49.47], [1.98, 1.51, 48.24], [3.48, 4.53, 48.35], [1.98, 3.34, 48.29], [1.98, 5.72, 48.3], [3.48, 1.51, 47.1], [3.48, 4.53, 46.44], [1.98, 4.53, 45.24], [3.48, 1.51, 45.24], [1.98, 0.34, 45.24], [1.97, 2.69, 45.24], [3.48, 4.53, 44.04], [3.48, 1.51, 43.38], [1.98, 1.51, 42.18], [3.48, 4.53, 42.18], [1.98, 3.36, 42.18], [1.97, 5.7, 42.18], [3.48, 1.51, 40.98], [3.48, 4.53, 40.32], [1.98, 4.53, 39.12], [3.48, 1.51, 39.12], [1.98, 0.34, 39.12], [1.97, 2.69, 39.12], [3.48, 4.53, 37.92], [3.48, 1.51, 37.26], [1.98, 1.51, 36.1], [3.47, 4.53, 36.05], [1.97, 3.37, 36.06], [1.98, 5.7, 36.06], [3.48, 1.52, 34.91], [3.47, 4.51, 34.17], [1.97, 4.52, 32.97], [3.49, 1.56, 33.06], [2.0, 0.35, 33.01], [1.96, 2.66, 32.95], [3.44, 4.64, 31.77]], "largest_force_eV_per_A": 0.061}, "run_times": ["structure search with the learned potential PET-MAD and D3 (132 atoms): 225 s on 16 vCPUs (AMD EPYC).", "r²SCAN+rVV10 potentials and edges of a bulk crystal in our DFT code, 2 runs (6 to 12 atoms): 7 to 9 s each on 16 vCPUs (AMD EPYC).", "HSE06 band edges of a bulk crystal in our DFT code, 2 runs (6 to 12 atoms): 12 to 22 s each on 16 vCPUs (AMD EPYC).", "r²SCAN+rVV10 relaxation of a slab in our DFT code, 3 runs (48 to 132 atoms): 91 to 1,600 s each on 16 vCPUs (Intel Xeon).", "r²SCAN+rVV10 single point of a slab in our DFT code, 3 runs (48 to 132 atoms): 39 to 501 s each on 16 vCPUs (Intel Xeon)."]}